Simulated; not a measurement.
{"series": "Wet etching by F⁻, with 6 further water molecules: Si–CH₃, with OH or F on the centre", "what_changes": "the number of F groups on the centre", "about": "These values are gathered from the members' own records, and the series may have further members that aren't given here. A pair of members is compared in the methods that have both. The methods disagree on it if two put it in opposite orders, each by more than any stated margin, and it's otherwise too close to tell if one is within that margin. Signs are counted likewise. A percentage is null where the mean size is within the margin. Agreement between methods doesn't show that they're right.", "quantities": [{"quantity": "the free-energy barrier at 25 °C, in kJ/mol, as the largest rise from the separate reactants, their complex or an intermediate", "methods_and_checks": ["Each cluster is a free molecule, whose name gives the bond that breaks after a dash, or as atoms 1 and 2 of its SMILES, and one step's rate isn't a film's etch rate. The functionals' values are def2-TZVPD single points by PySCF 2.15.1, in SMD water unless another continuum is named, on B3LYP-D4's structures, which a learned potential proposed, and with B3LYP-D4's vibrations. Any CCSD(T) is Psi4 1.11's DLPNO, with MP2's correction to the basis limit and ωB97M-V's solvation. The separate reactants are the cluster alone, and the etchant with its waters, each at 1 mol/L but for water, which is pure. Every method's barrier is along the path whose top is the lowest found by ωB97M-V, though it may start from a minimum beside that path, and every method's highest free energy is on that same path, which needn't be the lowest by the other methods. These calculations missed their check against measurements. ωB97M-V's barriers are 13 kJ/mol (17%) off on average for molecules in water, and order 49 of 53 clearly different pairs rightly, but its differences are about as far off as the measured ones are large. Against films' etch rates it's 27 kJ/mol (30%) off for Si, Ge and their compounds, and 44 (54%) too low for metals' oxides. It orders only 24 of 35 clear pairs of films rightly, and wrongly makes nitride faster than silica in dilute HF, and Ge slower than Si in H₂O₂."], "members": [{"member": "Si(OH)₃–CH₃", "note": "Associative.", "ωB97M-V": 172.4, "PBE0-D3(BJ)": 163.2, "r²SCAN-D4": 153.8, "LC-ωPBE-D3(BJ)": 184.9, "ωB97M-V in C-PCM": 157.7}, {"member": "SiF₃–CH₃", "note": "Associative. Its record lists a doubt.", "ωB97M-V": 132.8, "PBE0-D3(BJ)": 130.7, "r²SCAN-D4": 115.4, "LC-ωPBE-D3(BJ)": 139.2, "ωB97M-V in C-PCM": 122.7}], "agreement": {"margin": 4.0, "all methods": {"on_each_member's_sign": {"agree": 2, "disagree": 0}, "on_each_pair's_order": {"agree": 1, "disagree": 0}}, "PBE0-D3(BJ) against ωB97M-V": {"on_each_member's_sign": {"agree": 2, "disagree": 0}, "on_each_pair's_order": {"agree": 1, "disagree": 0}, "mean_difference": -5.65, "mean_absolute_difference_as_percent_of_the_mean_size": 3.7, "mean_absolute_difference_in_changes_between_members_as_percent_of_their_mean_size": 17.9}, "r²SCAN-D4 against ωB97M-V": {"on_each_member's_sign": {"agree": 2, "disagree": 0}, "on_each_pair's_order": {"agree": 1, "disagree": 0}, "mean_difference": -18.0, "mean_absolute_difference_as_percent_of_the_mean_size": 11.8, "mean_absolute_difference_in_changes_between_members_as_percent_of_their_mean_size": 3.0}, "LC-ωPBE-D3(BJ) against ωB97M-V": {"on_each_member's_sign": {"agree": 2, "disagree": 0}, "on_each_pair's_order": {"agree": 1, "disagree": 0}, "mean_difference": 9.45, "mean_absolute_difference_as_percent_of_the_mean_size": 6.2, "mean_absolute_difference_in_changes_between_members_as_percent_of_their_mean_size": 15.4}, "ωB97M-V in C-PCM against ωB97M-V": {"on_each_member's_sign": {"agree": 2, "disagree": 0}, "on_each_pair's_order": {"agree": 1, "disagree": 0}, "mean_difference": -12.4, "mean_absolute_difference_as_percent_of_the_mean_size": 8.1, "mean_absolute_difference_in_changes_between_members_as_percent_of_their_mean_size": 11.6}}}, {"quantity": "the path's highest free energy above the separate reactants at 25 °C, in kJ/mol", "methods_and_checks": ["Each cluster is a free molecule, whose name gives the bond that breaks after a dash, or as atoms 1 and 2 of its SMILES, and one step's rate isn't a film's etch rate. The functionals' values are def2-TZVPD single points by PySCF 2.15.1, in SMD water unless another continuum is named, on B3LYP-D4's structures, which a learned potential proposed, and with B3LYP-D4's vibrations. Any CCSD(T) is Psi4 1.11's DLPNO, with MP2's correction to the basis limit and ωB97M-V's solvation. The separate reactants are the cluster alone, and the etchant with its waters, each at 1 mol/L but for water, which is pure. Every method's barrier is along the path whose top is the lowest found by ωB97M-V, though it may start from a minimum beside that path, and every method's highest free energy is on that same path, which needn't be the lowest by the other methods. These calculations missed their check against measurements. ωB97M-V's barriers are 13 kJ/mol (17%) off on average for molecules in water, and order 49 of 53 clearly different pairs rightly, but its differences are about as far off as the measured ones are large. Against films' etch rates it's 27 kJ/mol (30%) off for Si, Ge and their compounds, and 44 (54%) too low for metals' oxides. It orders only 24 of 35 clear pairs of films rightly, and wrongly makes nitride faster than silica in dilute HF, and Ge slower than Si in H₂O₂."], "members": [{"member": "Si(OH)₃–CH₃", "ωB97M-V": 172.4, "PBE0-D3(BJ)": 163.2, "r²SCAN-D4": 153.8, "LC-ωPBE-D3(BJ)": 184.9, "ωB97M-V in C-PCM": 157.7}, {"member": "SiF₃–CH₃", "ωB97M-V": 132.8, "PBE0-D3(BJ)": 130.7, "r²SCAN-D4": 115.4, "LC-ωPBE-D3(BJ)": 139.2, "ωB97M-V in C-PCM": 122.2}], "agreement": {"margin": 4.0, "all methods": {"on_each_member's_sign": {"agree": 2, "disagree": 0}, "on_each_pair's_order": {"agree": 1, "disagree": 0}}, "PBE0-D3(BJ) against ωB97M-V": {"on_each_member's_sign": {"agree": 2, "disagree": 0}, "on_each_pair's_order": {"agree": 1, "disagree": 0}, "mean_difference": -5.65, "mean_absolute_difference_as_percent_of_the_mean_size": 3.7, "mean_absolute_difference_in_changes_between_members_as_percent_of_their_mean_size": 17.9}, "r²SCAN-D4 against ωB97M-V": {"on_each_member's_sign": {"agree": 2, "disagree": 0}, "on_each_pair's_order": {"agree": 1, "disagree": 0}, "mean_difference": -18.0, "mean_absolute_difference_as_percent_of_the_mean_size": 11.8, "mean_absolute_difference_in_changes_between_members_as_percent_of_their_mean_size": 3.0}, "LC-ωPBE-D3(BJ) against ωB97M-V": {"on_each_member's_sign": {"agree": 2, "disagree": 0}, "on_each_pair's_order": {"agree": 1, "disagree": 0}, "mean_difference": 9.45, "mean_absolute_difference_as_percent_of_the_mean_size": 6.2, "mean_absolute_difference_in_changes_between_members_as_percent_of_their_mean_size": 15.4}, "ωB97M-V in C-PCM against ωB97M-V": {"on_each_member's_sign": {"agree": 2, "disagree": 0}, "on_each_pair's_order": {"agree": 1, "disagree": 0}, "mean_difference": -12.7, "mean_absolute_difference_as_percent_of_the_mean_size": 8.3, "mean_absolute_difference_in_changes_between_members_as_percent_of_their_mean_size": 10.4}}}]}